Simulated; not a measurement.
{"property": "segregation of a dopant, solute or vacancy to a planar fault", "host": "Au", "host_structure": "fcc", "fault": "top of the slip by 1/6[1 1 -2] on (1 1 1)", "guest": "As on a site of Au", "series": ["Guests on sites of Au at the top of the slip by 1/6[1 1 -2] on (1 1 1) in fcc Au"], "definition": "A segregation energy is that of the cell with the guest at a site, less that with it at the reference, 10.8 Å from the fault's middle. A negative one means that the fault binds the guest. The crystal has slipped by 0.55 of the vector, where its energy is highest, so a negative one lowers the barrier to slip.", "method": "r²SCAN, with plane waves and PAW, in a fixed periodic cell of 108 sites, in which the faults lie 22 Å apart and the guest 10.1 Å from its images. The learned potential PET-MAD, which knows no charge, relaxed 15 starts, with the guest or its neighbours pushed off each site. r²SCAN relaxed every atom, from each ideal site, keeping each start's symmetry, with each atomic plane's centre held sideways. The plane waves faded out smoothly about a cutoff of 420 eV, with Gaussian smearing of 0.2 eV, and energies are taken to zero width. It was relaxed on 4×4×1 k-points, and its energy is on 6×6×2. The DFT code's search for lower electronic states ran on each final structure, on the coarser mesh, and included magnetic ones. PBEsol and RPBE repeated the main sites as single points on r²SCAN's structures, at 330 and 330 eV. The structures were scaled by 0.990 for PBEsol and 1.018 for RPBE, which brings the pure host to that functional's own volume. There is no spin–orbit coupling, and no vibration or temperature. Neighbours are listed out to 3.56 Å, or to 1.22 times the nearest one's distance if that is more.", "known_errors": "These segregation energies haven't been checked against measurements. Wider or longer cells, or denser k-meshes, moved the energies of ten substitutional solutes in nonmagnetic elemental metals by 0.005 eV (5%) on average, and at most by 0.02. Larger cells weren't tried in compounds. A search with three times the starts and no symmetry changed one of 13 cases drawn at random, none of them an interstitial, by over 0.01 eV. That was Ni in TiN, by 0.06, which can leave its site in several directions. A metal's expansion is an estimate, corrected by the finer mesh's stress and a guessed stiffness, and can differ by 0.05 Å from its relaxed structure's.", "segregation_energy_on_the_site_nearest_the_fault's_middle_eV": {"r2SCAN": -0.067, "PBEsol": -0.042, "RPBE": -0.041}, "agreement": "The methods agree on the sign. They span 0.026, or 52% of their mean size.", "sites": [{"height_ang": -1.23, "segregation_energy_eV": {"r2SCAN": -0.067, "PBEsol": -0.042, "RPBE": -0.041}, "r2SCAN": {"without_the_guest": {"neighbours_ang": "2 Au at 2.857, 6 Au at 2.916, 3 Au at 2.924, 1 Au at 3.462", "bader_charge_e": 0.0}, "neighbours_ang": "2 Au at 2.748, 2 Au at 2.756, 3 Au at 2.937, 2 Au at 3.112, 2 Au at 3.126, 1 Au at 3.263", "move_off_the_site_ang": 0.26, "bader_charge_e": 0.22, "segregation_on_the_coarser_mesh_eV": -0.089}}, {"height_ang": -3.62, "segregation_energy_eV": {"r2SCAN": -0.015, "PBEsol": -0.028, "RPBE": -0.012}, "r2SCAN": {"without_the_guest": {"neighbours_ang": "9 Au at 2.916, 3 Au at 2.924", "bader_charge_e": 0.0}, "neighbours_ang": "1 Au at 2.877, 2 Au at 2.884, 2 Au at 2.906, 2 Au at 2.917, 2 Au at 2.953, 2 Au at 2.969, 1 Au at 2.993", "move_off_the_site_ang": 0.07, "bader_charge_e": 0.22, "segregation_on_the_coarser_mesh_eV": -0.023}}, {"height_ang": -6.0, "segregation_energy_eV": {"r2SCAN": 0.0}, "r2SCAN": {"without_the_guest": {"neighbours_ang": "12 Au at 2.916", "bader_charge_e": 0.0}, "neighbours_ang": "6 Au at 2.920, 6 Au at 2.931", "move_off_the_site_ang": 0.0, "bader_charge_e": 0.22, "segregation_on_the_coarser_mesh_eV": -0.006}}, {"height_ang": -8.38, "segregation_energy_eV": {"r2SCAN": 0.004}, "r2SCAN": {"without_the_guest": {"neighbours_ang": "12 Au at 2.916", "bader_charge_e": 0.0}, "neighbours_ang": "6 Au at 2.920, 6 Au at 2.931", "move_off_the_site_ang": 0.0, "bader_charge_e": 0.22, "segregation_on_the_coarser_mesh_eV": 0.008}}, {"height_ang": -10.76, "role": "the reference", "stands_at_eV": 0.0, "r2SCAN": {"without_the_guest": {"neighbours_ang": "12 Au at 2.917", "bader_charge_e": 0.0}, "neighbours_ang": "6 Au at 2.921, 6 Au at 2.931", "move_off_the_site_ang": 0.0, "bader_charge_e": 0.22}}], "change_in_the_fault's_energy_for_each_percent_of_those_sites_mJ_per_m2": {"about": "It's an estimate for dilute guests spread at random, with no segregation. One part sums the energies on the 6 atomic planes of Au nearest the fault, and is uncertain by about 0.7, from the reference alone. The other is from the fault's own stress, as each per cent changes the lattice by +0.035%, taken as alike along all axes.", "r2SCAN": -2.7, "its_parts": {"from_the_sites": -3.6, "from_the_lattice": 0.9}}, "relaxation_volume_at_the_reference_from_the_cell's_pressure_r2SCAN_ang3": 1.8, "clean_fault_r2SCAN": {"energy_mJ_per_m2": 76.1, "expansion_along_the_normal_ang": 0.09, "volume_for_each_site_ang3": 17.62}, "perfect_crystal_r2SCAN": {"space_group": "Fm-3m (225)", "unstrained_cell_to_which_the_indices_refer": {"a_ang": 4.124, "b_ang": 4.124, "c_ang": 4.124, "alpha": 90.0, "beta": 90.0, "gamma": 90.0}, "bulk_modulus_at_fixed_shape_and_sites_GPa": 154}, "structures_r2SCAN": {"about": "The atoms are those nearest the guest, in Å from it, with z along the fault's normal.", "cell_ang": [[8.749, -5.051, 0.0], [0.0, 10.103, 0.0], [0.802, 0.463, 21.524]], "at_a_height_of_-1.23_ang": ["As 0.000 0.000 0.000", "Au 0.996 -1.109 2.309", "Au -0.462 1.417 2.309", "Au -1.288 -2.432 -0.148", "Au -2.750 0.100 -0.148", "Au 1.684 -2.400 -0.160", "Au -1.237 2.658 -0.160", "Au -1.265 -0.730 -2.549", "Au 1.647 -0.725 -2.539", "Au 0.196 1.789 -2.539", "Au 1.659 2.645 -0.158", "Au 3.120 0.115 -0.158", "Au -1.954 -1.128 2.357", "Au 2.472 1.427 2.309", "Au 0.193 -3.246 -2.542", "Au -2.715 1.790 -2.542", "Au -0.467 -3.639 2.307", "Au -3.385 1.415 2.307", "Au 3.091 1.785 -2.543", "Au 3.906 -1.110 2.302", "Au 0.992 3.938 2.302", "Au -0.470 -0.271 4.710", "Au -4.203 -2.426 -0.150", "Au 0.228 -4.920 -0.150", "Au -4.146 2.658 -0.150", "Au 2.444 -3.636 2.309", "Au -1.927 3.935 2.309", "Au -4.197 -0.742 -2.551", "Au -2.741 -3.263 -2.551", "Au 0.190 -1.573 -4.927"], "at_the_reference": ["As 0.000 0.000 0.000", "Au 1.460 -2.529 0.000", "Au -1.460 2.529 0.000", "Au 1.461 2.529 0.001", "Au 2.921 0.000 0.001", "Au -1.461 -2.529 -0.001", "Au -2.921 0.000 -0.001", "Au 1.462 0.844 2.395", "Au -1.462 -0.844 -2.395", "Au 0.000 -1.688 2.396", "Au 1.462 -0.844 -2.396", "Au -1.462 0.844 2.396", "Au 0.000 1.688 -2.396", "Au 2.915 1.683 -2.390", "Au -2.915 -1.683 2.390", "Au 0.000 -3.366 -2.389", "Au 2.915 -1.683 2.389", "Au -2.915 1.683 -2.389", "Au 0.000 3.366 2.389", "Au -4.375 -2.526 0.000", "Au 0.000 -5.051 0.000", "Au -4.375 2.526 0.000", "Au 1.457 -4.214 2.387", "Au 2.921 -3.368 -2.387", "Au -2.921 3.368 2.387", "Au -1.457 4.214 -2.387", "Au 2.921 3.369 2.387", "Au -4.378 -0.845 -2.387", "Au 4.378 0.845 2.387", "Au -2.921 -3.369 -2.387"]}, "run_times": ["r²SCAN relaxation of the perfect crystal, in the DFT code (1 atoms): 12 s on 8 vCPUs (AMD EPYC).", "r²SCAN single points of the perfect crystal, in the DFT code (9 atoms): 137 s on 8 vCPUs (AMD EPYC).", "r²SCAN relaxations and single points along a slip, in the DFT code, 2 runs (9 atoms): 99 to 1,285 s each on 16 vCPUs (AMD EPYC).", "a search of a guest's sites and forms on the learned potential PET-MAD (108 atoms): 49 s on 16 vCPUs (AMD EPYC).", "r²SCAN runs of the wide cell without a guest, in the DFT code, 2 runs (108 atoms): 101 to 742 s each on 16 vCPUs (AMD EPYC, Intel Xeon 6975P-C).", "r²SCAN relaxation and single point of a guest at one site, in the DFT code, 5 runs (108 atoms): 1,065 to 3,105 s each on 16 vCPUs (AMD EPYC, AMD EPYC 9755, Intel Xeon).", "PBEsol search for the perfect crystal's volume, in the DFT code (1 atoms): 5 s on 8 vCPUs (AMD EPYC).", "PBEsol single points on r²SCAN's structures, in the DFT code, 3 runs (108 atoms): 432 to 882 s each on 16 vCPUs (Intel Xeon, Intel Xeon 6975P-C).", "RPBE search for the perfect crystal's volume, in the DFT code (1 atoms): 5 s on 8 vCPUs (AMD EPYC).", "RPBE single points on r²SCAN's structures, in the DFT code, 3 runs (108 atoms): 781 to 798 s each on 16 vCPUs (AMD EPYC, AMD EPYC 9755)."]}